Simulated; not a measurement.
{"property": "segregation of a dopant, solute or vacancy to a planar fault", "host": "InAs", "host_structure": "zinc-blende", "fault": "antiphase boundary on (1 1 0)", "guest": "Sc on a site of In, neutral", "series": ["Guests on sites of In at the antiphase boundary on (1 1 0) in zinc-blende InAs"], "definition": "A segregation energy is that of the cell with the guest at a site, less that with it at the reference, 7.5 Å from the fault's middle. A negative one means that the fault binds the guest. The two elements change places across the boundary, so that as built like atoms bond, as many of each. As the clean fault relaxed, its two sides moved 0.6 Å sideways from the ideal structure's. The record is for this charge alone, which needn't be the stable one.", "method": "r²SCAN, with plane waves and PAW, in a fixed periodic cell of 128 sites, in which the faults lie 17 Å apart and the guest 10.6 Å from its images. The learned potential PET-MAD, which knows no charge, relaxed 16 starts, with the guest or its neighbours pushed off each site. r²SCAN relaxed every atom, from each ideal site, shaken and without symmetry. The plane waves faded out smoothly about a cutoff of 390 eV, with Gaussian smearing of 0.01 eV, and energies are taken to zero width. The k-mesh was 2×2×1, shifted off Γ. The DFT code's search for lower electronic states ran on each final structure, and included magnetic ones. HSE06 and PBEsol repeated the main sites as single points on r²SCAN's structures, at 300 and 300 eV. The structures were scaled by 0.996 for PBEsol, which brings the pure host to that functional's own volume. There is no spin–orbit coupling, and no vibration or temperature. Neighbours are listed out to 3.23 Å, or to 1.22 times the nearest one's distance if that is more.", "known_errors": "No segregation energy has been checked against a measurement. Wider or longer cells moved ten guests' energies by 0.003 eV (3%) on average, and at most by 0.019. A search with about three times the starts, and harder shakes, changed one of 32 cases drawn at random by over 0.01 eV: an interstitial H, by 0.08. None of those guests had a lone pair.", "segregation_energy_on_the_site_nearest_the_fault's_middle_eV": {"r2SCAN": 0.725, "HSE06": 0.716, "PBEsol": 0.671}, "agreement": "The methods agree on the sign. They span 0.054, or 8% of their mean size.", "lowest_site_near_the_fault": {"height_ang": -3.22, "segregation_energy_eV": {"r2SCAN": -0.032, "HSE06": -0.03, "PBEsol": -0.035}}, "sites": [{"height_ang": -1.04, "segregation_energy_eV": {"r2SCAN": 0.725, "HSE06": 0.716, "PBEsol": 0.671}, "r2SCAN": {"without_the_guest": {"neighbours_ang": "1 As at 2.645, 2 As at 2.674, 1 In at 2.766", "bader_charge_e": 0.59}, "neighbours_ang": "1 As at 2.603, 2 As at 2.643, 1 In at 2.904", "move_off_the_site_ang": 0.32, "bader_charge_e": 1.61, "gap_on_a_mesh_that_misses_the_band_edges_eV": 1.25}}, {"height_ang": -3.22, "segregation_energy_eV": {"r2SCAN": -0.032, "HSE06": -0.03, "PBEsol": -0.035}, "r2SCAN": {"without_the_guest": {"neighbours_ang": "2 As at 2.641, 1 As at 2.658, 1 As at 2.696", "bader_charge_e": 0.84}, "neighbours_ang": "2 As at 2.626, 1 As at 2.642, 1 As at 2.687", "move_off_the_site_ang": 0.03, "bader_charge_e": 1.68, "gap_on_a_mesh_that_misses_the_band_edges_eV": 1.27}}, {"height_ang": -5.46, "segregation_energy_eV": {"r2SCAN": -0.001}, "r2SCAN": {"without_the_guest": {"neighbours_ang": "2 As at 2.638, 2 As at 2.645", "bader_charge_e": 0.84}, "neighbours_ang": "1 As at 2.618, 3 As at 2.634", "move_off_the_site_ang": 0.03, "bader_charge_e": 1.68, "gap_on_a_mesh_that_misses_the_band_edges_eV": 1.27}}, {"height_ang": -7.54, "role": "the reference", "stands_at_eV": 0.0, "r2SCAN": {"without_the_guest": {"neighbours_ang": "3 As at 2.647, 1 As at 2.651", "bader_charge_e": 0.84}, "neighbours_ang": "3 As at 2.634, 1 As at 2.642", "move_off_the_site_ang": 0.0, "bader_charge_e": 1.69, "gap_on_a_mesh_that_misses_the_band_edges_eV": 1.27}}], "relaxation_volume_at_the_reference_from_the_cell's_pressure_r2SCAN_ang3": -0.2, "clean_fault_r2SCAN": {"energy_mJ_per_m2": 436, "expansion_along_the_normal_ang": 0.04, "volume_for_each_site_ang3": 28.57}, "perfect_crystal_r2SCAN": {"space_group": "F-43m (216)", "unstrained_cell_to_which_the_indices_refer": {"a_ang": 6.109, "b_ang": 6.109, "c_ang": 6.109, "alpha": 90.0, "beta": 90.0, "gamma": 90.0}, "bulk_modulus_at_fixed_shape_and_sites_GPa": 57, "unstrained_gap_eV": 0.09}, "structures_r2SCAN": {"about": "The atoms are those nearest the guest, in Å from it, with z along the fault's normal.", "cell_ang": [[8.64, -6.109, 0.0], [8.64, 6.109, 0.0], [0.0, 0.0, 34.639]], "at_a_height_of_-1.04_ang": ["Sc 0.000 0.000 0.000", "As 0.000 -1.624 -2.034", "As 2.245 1.384 0.173", "As -2.245 1.384 0.173", "In 0.000 -1.991 2.114", "As 2.165 2.479 2.365", "As -2.165 2.479 2.365", "In 0.000 -0.104 -4.205", "In 2.188 3.006 -1.979", "In -2.189 3.006 -1.979", "In -2.172 -3.141 -1.956", "In 2.171 -3.140 -1.956", "In 4.354 -0.265 0.234", "In -4.354 -0.265 0.234", "As 0.000 -0.740 4.500", "In 0.000 4.054 2.303", "As -2.131 -3.639 2.345", "As 2.130 -3.639 2.345", "As 2.155 1.436 -4.127", "As -2.156 1.436 -4.128"], "at_the_reference": ["Sc 0.000 0.000 0.000", "As 0.000 -1.521 -2.149", "As -2.148 1.522 -0.072", "As 2.148 1.522 -0.074", "As 0.000 -1.510 2.168", "In -2.153 -3.049 2.090", "In 2.151 -3.049 2.089", "In 2.169 3.061 2.074", "In -2.171 3.062 2.074", "In -0.001 -0.003 -4.311", "In 4.325 0.016 0.000", "In -4.325 0.018 0.000", "In -0.001 0.027 4.334", "In -2.156 -3.054 -2.242", "In 2.155 -3.055 -2.243", "In -2.173 3.064 -2.226", "In 2.171 3.065 -2.227"]}, "run_times": ["r²SCAN relaxation of the perfect crystal, in the DFT code (2 atoms): 10 s on 8 vCPUs (AMD EPYC).", "a search of a boundary's structures on the learned potential PET-MAD (32 atoms): 30 s on 16 vCPUs (AMD EPYC).", "r²SCAN relaxation of a fault, with single points of it and of the perfect crystal, in the DFT code (32 atoms): 606 s on 16 vCPUs (AMD EPYC 9755).", "a search of a guest's sites and forms on the learned potential PET-MAD (128 atoms): 57 s on 16 vCPUs (Intel Xeon).", "r²SCAN runs of the wide cell without a guest, in the DFT code, 2 runs (128 atoms): 18 to 507 s each on 16 vCPUs (AMD EPYC, Intel Xeon).", "r²SCAN relaxation and single point of a guest at one site, in the DFT code, 4 runs (128 atoms): 278 to 936 s each on 16 vCPUs (AMD EPYC, Intel Xeon).", "HSE06 single points on r²SCAN's structures, in the DFT code (128 atoms): 894 s on 32 vCPUs (AMD EPYC).", "PBEsol search for the perfect crystal's volume, in the DFT code (2 atoms): 4 s on 8 vCPUs (AMD EPYC).", "PBEsol single points on r²SCAN's structures, in the DFT code, 3 runs (128 atoms): 193 to 361 s each on 16 vCPUs (Intel Xeon, Intel Xeon Platinum 8488C)."]}